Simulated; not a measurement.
{"reaction": "Ir(EtCp)(CO)2 + NH2 → Ir(cyclo[C(CHCH3)CHCHCHCH])(CO)2 + NH3", "what": "Abstraction in the gas: NH2 takes H from C.", "abbreviations": {"EtCp": "ethylcyclopentadienyl, C7H9"}, "about": "One reaction of two uncharged molecules in the gas. The first is a precursor for atomic layer or chemical vapour deposition, a fragment of one or the product of its earlier exchanges, and the other a co-reactant, etchant, by-product or radical that it may meet. Such reactions run where doses overlap, and are only analogues of those on a surface. The reaction was listed by rule, so the same pair may react faster in another way, and its molecules may never have been made. Each is taken as a monomer, though some, such as BH3 and many of Al's, dimerise. Formulas show which atoms are joined, and no multiple bonds.", "method": {"program": "PySCF 2.15.1, in Gaussian basis sets with density fitting. Elements beyond Kr have scalar-relativistic core potentials, and lighter ones no relativity.", "search": "The learned potential OrbMol-v2 searched each molecule's shapes, conformers and spins. It sought the path from random guesses with the bonds half made, and by drawing the free molecules together, and followed each saddle down on both sides. Isomers of one complex are taken to interconvert freely.", "structures": "The lowest few forms of each molecule and the lowest path's saddles were relaxed in ωB97X-D3(BJ), in def2-TZVP with def2-SVP on C and H. So were that path's intermediates, and the reactants' complex and the deepest one where the potential binds them by over 34 kJ/mol, in one whole spin. That functional also gave the harmonic vibrations (by finite differences), the dipoles, the Mayer bond orders and the Hirshfeld charges, whose free atoms are spherical, spin-restricted Hartree–Fock ones.", "energies": "Single points on those structures in def2-TZVPD, with no counterpoise correction. ωB97M-V is the main method, and each molecule has the spin that is lowest in it. Open shells are unrestricted, and so is a singlet saddle, pair's complex or molecule with a partly filled d shell, where ωB97X-D3(BJ) finds that lower. Those states were tested for stability only in that functional, from which the others start. The d⁰ molecules of Cr, Ru and Os were tested too, unless a doubt says otherwise, but are taken as open shells only where all four functionals prefer that by 8 kJ/mol or more, since exact exchange favours it. Other singlet molecules are restricted and untested. r²SCAN has no exact exchange, and usually puts barriers too low. Spin–orbit coupling is left out, but for the levels of free O, OH and halogen atoms, which are from separate first-order PBE0 runs in our DFT code.", "thermal_terms": "Ideal gases at 1 bar, of rigid rotors with unscaled harmonic vibrations, each in one conformer. The entropy of modes under about 100 cm⁻¹ is damped by Grimme's formula. All the methods share these terms.", "rates": "Transition-state theory from the free reactants over each saddle, with Eckart's tunnelling. That is in series with their meeting, as hard spheres 5 Å across, and with the products' parting, by detailed balance with such a meeting (or for a single product, with its falling apart at kT/h). They're forward rates, in the limit of high pressure, with any complex in a steady state. An error of 10 kJ/mol changes one eightfold at 300 °C. The shared entropies' error can be tenfold too, and isn't in the spread."}, "known_errors": ["Against measurements on small molecules, ωB97M-V missed three of our five marks. Its reaction enthalpies are off by 7 kJ/mol on average (8%) in 27 cases with no transition metal, which passed, and by 20 (24%) in 14 with one, which missed. Its 16 rates of abstraction are off threefold on average, which passed. Its 12 other rates are off twentyfold, and their changes between like cases by 106%, which missed. The worst are its only two of transition metals: Ti(NMe2)4 with NH3 is ten million times too slow, for no known reason, and Fe(CO)4 with H2, which changes spin, 20,000 times too fast. Its 20 activation energies are off by 7 kJ/mol (42%), which missed. In that order CCSD(T), which lacks that Ti case, is off by 6%, 16%, elevenfold, eightfold and 21%. Four more cases have no calculated rate. Nearly all the rates are of silanes and germanes, and none is of Mo, W, Ru, Rh or Ir, nor of an exchange between centres, a silylation, an addition to an oxo or a transfer of O.", "In 47 random cases with a rate, most of them small, a separate search from other random starts gave one over ten times higher in 1 (2%), by 300,000 times, and over ten times lower in 2.", "DFT refines only the potential's lowest saddle for a stage, unless that fails. "], "molecules": {"Ir(EtCp)(CO)2": {"spin": "singlet", "reacting_bonds": ["C–H 1.10 Å, order 0.94"], "charges_e": ["Ir +0.04", "C -0.07"], "dipole_D": 3.84, "symmetry_number": 1}, "NH2": {"spin": "doublet", "dipole_D": 1.95, "symmetry_number": 2}, "Ir(cyclo[C(CHCH3)CHCHCHCH])(CO)2": {"spin": "doublet", "charges_e": ["Ir +0.05"], "dipole_D": 3.31, "symmetry_number": 1}, "NH3": {"spin": "singlet", "reacting_bonds": ["N–H 1.01 Å, order 1.00"], "charges_e": ["N -0.33"], "dipole_D": 1.7, "symmetry_number": 3}}, "reaction_enthalpy_at_298_K_kJ_mol": {"ωB97M-V": -74.5, "PW6B95-D3(BJ)": -84.3, "PBE0-D3(BJ)": -81.4, "r²SCAN-D4": -85.2, "range": "10.7 kJ/mol, 13% of their mean size", "signs": "agree"}, "of_which_zero_point_kJ_mol": 2.3, "reaction_entropy_at_298_K_J_mol_K": 13.6, "ωB97M-V_reaction_free_energy_at_1_bar_kJ_mol": {"100 °C": -79.4, "200 °C": -80.7, "300 °C": -82.0, "400 °C": -83.3}, "paths": [{"whole_spin": "doublet", "tries": 224, "path": "The lowest found. A lower one may exist.", "stages": [{"saddle_between": "the reactants' complex and the products' complex, by descents on the potential, whose saddle is like this one", "imaginary_mode_cm-1": "1780i", "enthalpy_over_the_free_reactants_at_298_K_kJ_mol": {"ωB97M-V": 19.7, "PW6B95-D3(BJ)": 10.0, "PBE0-D3(BJ)": 1.9, "r²SCAN-D4": -6.0, "range": "25.7 kJ/mol, 273% of their mean size", "signs": "differ"}, "of_which_zero_point_kJ_mol": -2.3, "entropy_at_298_K_J_mol_K": -144.9, "parting": ["C–H 1.27 Å, order 0.59"], "forming": ["N–H 1.33 Å, order 0.47"], "charge_on_the_first_reactants_atoms_e": 0.09, "spin_on_them": 0.44, "structure_Å": "Ir 0.00 0.00 0.00; C 3.47 1.95 0.76; H 2.99 2.06 -0.22; H 3.26 2.87 1.34; H 4.55 1.90 0.61; C 2.96 0.72 1.48; H 3.49 0.51 2.42; H 3.29 -0.31 0.81; C 1.49 0.61 1.65; C 0.76 -0.54 2.06; H 1.21 -1.51 2.29; C -0.64 -0.21 2.17; H -1.43 -0.88 2.49; C -0.80 1.15 1.81; H -1.73 1.71 1.79; C 0.50 1.64 1.41; H 0.72 2.66 1.09; C -0.39 -1.61 -0.85; O -0.64 -2.61 -1.36; C 0.00 0.86 -1.65; O 0.02 1.41 -2.66; N 3.49 -1.30 -0.05; H 2.64 -1.12 -0.59; H 4.24 -0.90 -0.62"}], "lowest_complexes_found": [{"what": "the reactants' complex", "enthalpy_over_the_free_reactants_at_298_K_kJ_mol": {"ωB97M-V": -15.2, "PW6B95-D3(BJ)": -19.5, "PBE0-D3(BJ)": -17.5, "r²SCAN-D4": -21.4, "range": "6.2 kJ/mol, 34% of their mean size", "signs": "agree"}, "entropy_at_298_K_J_mol_K": -123.9, "parting": ["C–H 1.10 Å, order 0.93"], "forming": ["N–H 2.68 Å, order 0.00"], "other_bonds_between_the_two": ["Ir–N 3.17 Å, order 0.13"], "charge_on_the_first_reactants_atoms_e": 0.05, "spin_on_them": 0.1}]}], "rates": {"°C": [100, 200, 300, 400], "log10_rate_constant_cm3_per_molecule_and_s": {"ωB97M-V": [-16.0, -15.5, -15.1, -14.8], "PW6B95-D3(BJ)": [-14.8, -14.5, -14.3, -14.1], "PBE0-D3(BJ)": [-14.0, -13.8, -13.7, -13.6], "r²SCAN-D4": [-13.2, -13.2, -13.2, -13.1], "range": [2.8, 2.3, 1.9, 1.7]}, "ωB97M-V_log10_chance_per_collision": [-6.7, -6.3, -6.0, -5.7], "ωB97M-V_limited_at_300_°C_by": "a saddle", "ωB97M-V_tunnelling_factor_at_the_highest_saddle": [6.4, 3.2, 2.2, 1.8]}, "run_times": ["search over shapes, conformers and spins, with the learned potential OrbMol-v2, 4 runs (3 to 21 atoms): 9 to 194 s each on 4 vCPUs (AMD EPYC).", "ωB97X-D3(BJ) relaxations and vibrations, and single points in four functionals, in PySCF, 2 runs (20 to 21 atoms): 3,504 to 4,526 s each on 8 vCPUs (AMD EPYC).", "ωB97X-D3(BJ) relaxations and vibrations, and single points in four functionals, in PySCF, 2 runs (3 to 4 atoms): 12 to 16 s each on 4 vCPUs (AMD EPYC).", "search for a reaction's path, with the learned potential OrbMol-v2, 2 runs (24 atoms): 824 to 1,003 s each on 16 vCPUs (AMD EPYC).", "ωB97X-D3(BJ) saddle search and vibrations, and single points in four functionals, in PySCF (24 atoms): 3,521 s on 16 vCPUs (AMD EPYC).", "ωB97X-D3(BJ) relaxation of a complex, its vibrations, and single points in four functionals, in PySCF (24 atoms): 4,684 s on 16 vCPUs (AMD EPYC)."]}